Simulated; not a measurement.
{"series": "Adsorption of chlorinating gases on AlN(0001), with NH₂ on three in four of the top Al atoms and NH₃ on the rest", "what_changes": "the gas", "about": "These values are gathered from the members' own records, and the series may have further members that aren't given here. A pair of members is compared in the methods that have both. The methods disagree on it if two put it in opposite orders, each by more than any stated margin, and it's otherwise too close to tell if one is within that margin. Signs are counted likewise. A percentage is null where the mean size is within the margin. Agreement between methods doesn't show that they're right.", "quantities": [{"quantity": "adsorption energy, in eV", "methods_and_checks": ["Plane-wave PAW DFT, with one adsorbate in a periodic slab's cell. A learned potential proposed the poses, r²SCAN+rVV10 relaxed the best, and the other functionals took its lowest structure, which they relaxed again on metals and left as it was elsewhere, so another form may be lower in them. Each value is for the lowest structure found in which the adsorbate stays whole, counted from the clean slab and the free adsorbate, and is negative for binding. A member that reacted in every start, or in effect in its lowest structure, is missing. Reactions weren't searched for and no barrier was calculated, so a member with no remark on a lower product may be only metastable too. Members can also differ in their cell, as each one's coverage shows, and unlike surfaces in their slab's thickness and in how fully they're ended."], "members": [{"member": "HCl", "note": "1.0 per nm²; no bond to the surface; the search also met a lower product of a reaction, at -1.20 eV in r²SCAN+rVV10; its class is unchecked against measurements", "r²SCAN+rVV10": -0.16, "rev-vdW-DF2": -0.14, "RPBE-D3": -0.15, "HSE06-D3": -0.16, "ωB97M-V": -0.16}, {"member": "Cl2", "note": "1.0 per nm²; Cl partly bonded to the surface's N at 2.27 Å, hydrogen-bonded; its class is unchecked against measurements", "r²SCAN+rVV10": -0.6, "rev-vdW-DF2": -0.6, "RPBE-D3": -0.63, "HSE06-D3": -0.44, "ωB97M-V": -0.17}, {"member": "BCl3", "note": "1.0 per nm²; B bonded to the surface's N at 1.60 Å, hydrogen-bonded; its class is unchecked against measurements", "r²SCAN+rVV10": -0.92, "rev-vdW-DF2": -0.8, "RPBE-D3": -0.83, "HSE06-D3": -1.04, "ωB97M-V": -0.95}], "agreement": {"margin": 0.05, "all methods": {"on_each_member's_sign": {"agree": 3, "disagree": 0}, "on_each_pair's_order": {"agree": 2, "disagree": 0, "too_close_to_tell": 1}}, "rev-vdW-DF2 against r²SCAN+rVV10": {"on_each_member's_sign": {"agree": 3, "disagree": 0}, "on_each_pair's_order": {"agree": 3, "disagree": 0}, "mean_difference": 0.0467, "mean_absolute_difference_as_percent_of_the_mean_size": 8.3, "mean_absolute_difference_in_changes_between_members_as_percent_of_their_mean_size": 15.8}, "RPBE-D3 against r²SCAN+rVV10": {"on_each_member's_sign": {"agree": 3, "disagree": 0}, "on_each_pair's_order": {"agree": 3, "disagree": 0}, "mean_difference": 0.0233, "mean_absolute_difference_as_percent_of_the_mean_size": 7.7, "mean_absolute_difference_in_changes_between_members_as_percent_of_their_mean_size": 15.8}, "HSE06-D3 against r²SCAN+rVV10": {"on_each_member's_sign": {"agree": 3, "disagree": 0}, "on_each_pair's_order": {"agree": 3, "disagree": 0}, "mean_difference": 0.0133, "mean_absolute_difference_as_percent_of_the_mean_size": 16.7, "mean_absolute_difference_in_changes_between_members_as_percent_of_their_mean_size": 36.8}, "ωB97M-V against r²SCAN+rVV10": {"on_each_member's_sign": {"agree": 3, "disagree": 0}, "on_each_pair's_order": {"agree": 2, "disagree": 0, "too_close_to_tell": 1}, "mean_difference": 0.133, "mean_absolute_difference_as_percent_of_the_mean_size": 27.4, "mean_absolute_difference_in_changes_between_members_as_percent_of_their_mean_size": 60.5}}}]}